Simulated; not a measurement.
{"material": "F-43m GaAs(110) on Amm2 BaTiO₃(010)", "family": "junctions of semiconductors and insulators", "design": {"substrate": "BaTiO3 Amm2", "film": "GaAs", "fit": 1}, "method": "One abrupt interface between two stoichiometric slabs in vacuum, at 0 K, with the film strained to the substrate. Indices are on the axes of each space group's standard setting. Each crystal was relaxed beforehand in r²SCAN+rVV10 in VASP. The learned potential PET-MAD ranked its faces and endings, and with D3 chose the arrangement, and but for magnetic metals and some other magnets set the film's thinning and inner displacements and each slab's far face, which DFT holds as they are. r²SCAN+rVV10 in our DFT code (PAW, 480 eV, dipole correction) relaxed up to 6 Å on each side of the interface, and the same atoms of each slab alone, for up to three pairs of endings. The values are those of the pair with the highest work of separation less the cost of its two cuts, which is the potential's less what the bare slabs gain in DFT. Band edges are those of the unstrained bulk crystals in HSE06, plus any spin–orbit shift from r²SCAN in VASP, lined up by the atoms' potentials in each slab's middle, and followed to the interface along any field there.", "check_against_measurements": {"summary": "The valence offsets were compared with published measurements on 103 pairs, whatever face was measured, and the conduction offsets on 40, many of them derived from measured gaps. They were 0.91 and 0.93 eV off (root mean square). Half of the valence offsets were within 0.38 eV, but 19 missed by over 1 eV, and the worst by 3.9 eV. Sorted afterwards, those with a face that is said to be made neutral by a partly filled plane, or with a warning of a field, did no better than predicting no change, and those with a gap of over 6 eV were about 1.2 eV off. The work and the dipole are unchecked. About a fifth of the library was added after this comparison: most of its magnets, ordered alloys and semimetals, every crystal of over 24 atoms, and those with Pr, Nd or a noble gas.", "properties": {"valence offset": {"bar": "missed, with a mean error in a change of 0.92 eV, against a bar of 0.35 and 1.76 for predicting no change", "least_change_taken_as_resolved": "0.95 eV"}, "conduction offset": {"bar": "missed, with a mean error in a change of 0.70 eV, against a bar of 0.35 and 1.42 for predicting no change", "least_change_taken_as_resolved": "0.95 eV"}}}, "known_limit": "Our DFT code often warns that a k-mesh, which is shifted off Γ, lacks the crystal's symmetry. For 107 bulk crystals with that warning, the HSE06 gaps were within 0.1 eV of VASP's. Its effect on the slabs is untested.", "warnings": ["Nothing tests how far the two crystals would react in time, or whether this interface could be grown. Other faces, endings or oxygen contents can give very different values."], "caution": "Some of these results are doubtful; see the notes after them.", "substrate": {"formula": "BaTiO3", "space_group": "Amm2", "lattice_lengths_A": [3.972, 5.668, 5.683], "face": "(010)", "cells_in_the_ending": 1, "outer_planes_before_relaxing": "O, BaTiO at 1.4 Å, O₂ at 2.8 Å (the cut goes through a plane of O₂, and leaves it partly filled, with O)", "on_the_relaxed_bare_face": "each element's outermost atom lies at a depth of 0.0 Å for O, 1.1 Å for Ba and 1.2 Å for Ti", "hse06_gap_eV": 3.52, "r2scan_rvv10_gap_without_spin_orbit_coupling_eV": 2.44, "spin_orbit_coupling_included": true, "bare_ionisation_energy_eV": 6.99, "bare_electron_affinity_eV": 3.47}, "film": {"formula": "GaAs", "space_group": "F-43m", "lattice_lengths_A": [5.65, 5.65, 5.65], "face": "(110)", "cells_in_the_ending": 1, "outer_planes_before_relaxing": "GaAs, GaAs at 2.0 Å", "on_the_relaxed_bare_face": "each element's outermost atom lies at a depth of 0.0 Å for As and 0.7 Å for Ga", "note": "The lattice lengths are the unstrained crystal's, and the bare levels the strained film's.", "hse06_gap_eV": 1.31, "r2scan_rvv10_gap_without_spin_orbit_coupling_eV": 1.02, "spin_orbit_coupling_included": true, "bare_ionisation_energy_eV": 5.18, "bare_electron_affinity_eV": 3.88}, "fit": "1 cell of GaAs(110) on 1 of BaTiO₃(010), with [1-10] along [100], in 22.6 Å² and 59 atoms; the film is strained by +0.6% and −0.6% in the plane and +0.0% along its normal", "values": {"valence_offset_eV": 3.46, "conduction_offset_eV": 1.25, "work_of_separation_J_per_m2": 1.14, "shortest_distance_across_A": 1.97, "interface_dipole_eV": 1.65, "alignment": "staggered (type II), with the lower conduction edge in BaTiO₃ and the higher valence edge in GaAs"}, "standard_errors": {"valence_offset_eV": 0.2, "conduction_offset_eV": 0.2, "interface_dipole_eV": 0.2}, "definitions": {"valence_offset_eV": "The film's valence edge less the substrate's.", "conduction_offset_eV": "The film's conduction edge less the substrate's.", "work_of_separation_J_per_m2": "The energy to part the interface into two relaxed slabs, with the film still strained.", "shortest_distance_across_A": "The shortest distance between an atom of the substrate and one of the film.", "interface_dipole_eV": "How far joining raises the film's levels against the substrate's, from where a common vacuum level puts them.", "standard_errors": "Rough allowances for tied endings, a field in a slab, charge in r²SCAN's bands or a semimetal's gap on the k-mesh. They aren't statistical, and leave out the method's own error."}, "search": ["the learned potential PET-MAD, with D3's dispersion, relaxed 32 placings, and has a work of separation of 1.22 J/m² for this one", "BaTiO₃ ends, before relaxing and in one cell of its face, in O, BaTiO at 1.4 Å, O₂ at 2.8 Å (the cut goes through a plane of O₂, and leaves it partly filled, with O)", "GaAs ends, before relaxing and in one cell of its face, in GaAs, GaAs at 2.0 Å"], "other_endings": [], "bonding": "shortest distance across 1.97 Å (Ga–O, the film's atom first); contacts within 1.17 times their covalent radii and 0.7 Å of both atoms' shortest: Ga–O 4.4 per nm² at 1.97 Å, As–Ba 4.4 per nm² at 3.26 Å", "structure": {"cell_A": [[3.972, 0.0, 0.0], [0.0, 5.683, 0.0], [0.0, 0.0, 57.6]], "symbols": "O Ba Ti O O O Ba Ti O O O Ba Ti O O O Ba Ti O O O Ba Ti O O O Ba Ti O O O Ba Ti O O Ga As Ga As Ga As Ga As Ga As Ga As Ga As Ga As Ga As Ga As Ga As Ga As", "substrate_atoms": 35, "positions_from_the_learned_potential_A": [[1.98, 1.42, 7.13], [0.0, 0.01, 8.19], [2.0, 2.63, 8.37], [3.97, 3.01, 8.28], [1.99, 1.51, 9.79], [1.98, 4.43, 9.67], [0.0, 2.85, 11.17], [1.99, 5.6, 11.12], [3.97, 0.06, 11.12], [1.99, 4.35, 12.53], [1.99, 1.51, 12.58], [0.0, 0.01, 13.97], [1.99, 2.78, 13.97], [0.0, 2.92, 13.97], [1.99, 1.51, 15.37], [1.99, 4.35, 15.41], [0.0, 2.85, 16.81], [1.99, 5.62, 16.81], [0.0, 0.08, 16.81], [1.99, 4.35, 18.2], [1.99, 1.51, 18.25], [0.0, 0.01, 19.64], [1.99, 2.78, 19.64], [0.0, 2.92, 19.64], [2.0, 1.52, 21.06], [1.99, 4.36, 21.15], [3.95, 2.89, 22.43], [1.92, 5.66, 22.5], [0.05, 0.1, 22.52], [2.03, 4.49, 24.02], [2.0, 1.55, 23.88], [3.96, 0.16, 25.51], [1.91, 2.82, 25.15], [0.06, 3.03, 25.18], [2.03, 1.72, 26.64], [0.06, 5.67, 49.8], [2.05, 1.19, 50.47], [2.05, 2.41, 48.32], [0.07, 3.84, 48.22], [0.06, 5.28, 46.23], [2.05, 1.04, 46.26], [2.05, 2.43, 44.25], [0.06, 3.85, 44.25], [0.06, 5.27, 42.25], [2.05, 1.01, 42.25], [2.05, 2.43, 40.25], [0.06, 3.85, 40.25], [0.06, 5.27, 38.25], [2.05, 1.01, 38.25], [2.05, 2.43, 36.26], [0.06, 3.85, 36.26], [0.06, 5.27, 34.26], [2.05, 1.01, 34.26], [2.05, 2.42, 32.24], [0.06, 3.85, 32.28], [0.06, 5.25, 30.27], [2.05, 0.99, 30.27], [2.05, 2.57, 28.38], [0.07, 3.99, 28.23]], "relaxed_positions_A": [[1.98, 1.42, 7.13], [0.0, 0.01, 8.19], [2.0, 2.63, 8.37], [3.97, 3.01, 8.28], [1.99, 1.51, 9.79], [1.98, 4.43, 9.67], [0.0, 2.85, 11.17], [1.99, 5.6, 11.12], [3.97, 0.06, 11.12], [1.99, 4.35, 12.53], [1.99, 1.51, 12.58], [0.0, 0.01, 13.97], [1.99, 2.78, 13.97], [0.0, 2.92, 13.97], [1.99, 1.51, 15.37], [1.99, 4.35, 15.41], [0.0, 2.85, 16.81], [1.99, 5.62, 16.81], [0.0, 0.08, 16.81], [1.99, 4.35, 18.2], [1.99, 1.51, 18.25], [0.0, 0.01, 19.64], [1.99, 2.78, 19.64], [0.0, 2.92, 19.64], [1.99, 1.52, 21.03], [1.99, 4.36, 21.13], [3.95, 2.88, 22.43], [1.92, 5.64, 22.51], [0.04, 0.09, 22.49], [2.02, 4.48, 24.0], [2.0, 1.54, 23.86], [3.96, 0.14, 25.52], [1.92, 2.79, 25.15], [0.05, 3.0, 25.14], [2.02, 1.69, 26.62], [0.07, 5.7, 49.79], [2.06, 1.21, 50.46], [2.06, 2.44, 48.32], [0.08, 3.87, 48.21], [0.07, 5.31, 46.22], [2.06, 1.06, 46.25], [2.06, 2.45, 44.24], [0.07, 3.88, 44.24], [0.07, 5.29, 42.24], [2.06, 1.03, 42.24], [2.06, 2.45, 40.24], [0.07, 3.88, 40.24], [0.07, 5.29, 38.24], [2.06, 1.03, 38.24], [2.06, 2.45, 36.25], [0.07, 3.88, 36.25], [0.07, 5.29, 34.25], [2.06, 1.03, 34.25], [2.06, 2.45, 32.24], [0.07, 3.88, 32.27], [0.07, 5.27, 30.25], [2.06, 1.01, 30.26], [2.06, 2.57, 28.38], [0.08, 3.99, 28.21]], "largest_force_eV_per_A": 0.019}, "notes_on_the_results": {"warnings": ["BaTiO₃'s bare levels, and so the dipole, are those of its partly filled plane, and may be far from a real surface's. So may the line-up, where the crystals hardly bond.", "In r²SCAN's narrower gaps the two crystals' bands overlap, so charge that passes between them may make the offsets too small."]}, "run_times": ["structure search with the learned potential PET-MAD and D3 (59 atoms): 126 s on 16 vCPUs (Intel Xeon).", "r²SCAN+rVV10 potentials and edges of a bulk crystal in our DFT code, 2 runs (2 to 5 atoms): 9 to 17 s each on 16 vCPUs (Intel Xeon).", "HSE06 band edges of a bulk crystal in our DFT code, 2 runs (2 to 5 atoms): 11 to 19 s each on 16 vCPUs (Intel Xeon).", "r²SCAN+rVV10 relaxation of a slab in our DFT code, 3 runs (24 to 59 atoms): 32 to 160 s each on 16 vCPUs (AMD EPYC).", "r²SCAN+rVV10 single point of a slab in our DFT code, 3 runs (24 to 59 atoms): 14 to 71 s each on 16 vCPUs (AMD EPYC)."]}